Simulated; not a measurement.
{"reaction": "NbCl4F + HF → NbCl3F2 + HCl", "what": "Protolysis in the gas: the F of HF takes the place of Cl on Nb, and that leaves with its H.", "about": "One reaction of two uncharged molecules in the gas. The first is a precursor for atomic layer or chemical vapour deposition, a fragment of one or the product of its earlier exchanges, and the other a co-reactant, etchant, by-product or radical that it may meet. Such reactions run where doses overlap, and are only analogues of those on a surface. The reaction was listed by rule, so the same pair may react faster in another way, and its molecules may never have been made. Each is taken as a monomer, though some, such as BH3 and many of Al's, dimerise. Formulas show which atoms are joined, and no multiple bonds.", "method": {"program": "PySCF 2.15.1, in Gaussian basis sets with density fitting. Elements beyond Kr have scalar-relativistic core potentials, and lighter ones no relativity.", "search": "The learned potential OrbMol-v2 searched each molecule's shapes, conformers and spins. It sought the path from random guesses with the bonds half made, and by drawing the free molecules together, and followed each saddle down on both sides. Isomers of one complex are taken to interconvert freely.", "structures": "The lowest few forms of each molecule and the lowest path's saddles were relaxed in ωB97X-D3(BJ), in def2-TZVP with def2-SVP on C and H. So were that path's intermediates, and the reactants' complex and the deepest one where the potential binds them by over 34 kJ/mol, in one whole spin. That functional also gave the harmonic vibrations (by finite differences), the dipoles, the Mayer bond orders and the Hirshfeld charges, whose free atoms are spherical, spin-restricted Hartree–Fock ones.", "energies": "Single points on those structures in def2-TZVPD, with no counterpoise correction. ωB97M-V is the main method, and each molecule has the spin that is lowest in it. Open shells are unrestricted, and so is a singlet saddle, pair's complex or molecule with a partly filled d shell, where ωB97X-D3(BJ) finds that lower. Those states were tested for stability only in that functional, from which the others start. The d⁰ molecules of Cr, Ru and Os were tested too, unless a doubt says otherwise, but are taken as open shells only where all four functionals prefer that by 8 kJ/mol or more, since exact exchange favours it. Other singlet molecules are restricted and untested. r²SCAN has no exact exchange, and usually puts barriers too low. Spin–orbit coupling is left out, but for the levels of free O, OH and halogen atoms, which are from separate first-order PBE0 runs in our DFT code.", "CCSD(T)": "On restricted Hartree–Fock orbitals with a frozen core, in def2-TZVPP, plus MP2's change on going to def2-QZVPP. It isn't extrapolated to a complete basis. Transition metals' outer s and p shells, and the d shells of Ga to Br and In to I, are correlated in these valence bases with no counterpoise correction, which overbinds their saddles and complexes (by up to 26 kJ/mol, or 39%, in a few tests in MP2).", "thermal_terms": "Ideal gases at 1 bar, of rigid rotors with unscaled harmonic vibrations, each in one conformer. The entropy of modes under about 100 cm⁻¹ is damped by Grimme's formula. All the methods share these terms.", "rates": "Transition-state theory from the free reactants over each saddle, with Eckart's tunnelling. That is in series with their meeting, as hard spheres 5 Å across, and with the products' parting, by detailed balance with such a meeting (or for a single product, with its falling apart at kT/h). They're forward rates, in the limit of high pressure, with any complex in a steady state. An error of 10 kJ/mol changes one eightfold at 300 °C. The shared entropies' error can be tenfold too, and isn't in the spread."}, "known_errors": ["Against measurements on small molecules, ωB97M-V missed three of our five marks. Its reaction enthalpies are off by 7 kJ/mol on average (8%) in 27 cases with no transition metal, which passed, and by 20 (24%) in 14 with one, which missed. Its 16 rates of abstraction are off threefold on average, which passed. Its 12 other rates are off twentyfold, and their changes between like cases by 106%, which missed. The worst are its only two of transition metals: Ti(NMe2)4 with NH3 is ten million times too slow, for no known reason, and Fe(CO)4 with H2, which changes spin, 20,000 times too fast. Its 20 activation energies are off by 7 kJ/mol (42%), which missed. In that order CCSD(T), which lacks that Ti case, is off by 6%, 16%, elevenfold, eightfold and 21%. Four more cases have no calculated rate. Nearly all the rates are of silanes and germanes, and none is of Mo, W, Ru, Rh or Ir, nor of an exchange between centres, a silylation, an addition to an oxo or a transfer of O.", "In 47 random cases with a rate, most of them small, a separate search from other random starts gave one over ten times higher in 1 (2%), by 300,000 times, and over ten times lower in 2.", "DFT refines only the potential's lowest saddle for a stage, unless that fails. "], "molecules": {"NbCl4F": {"spin": "singlet", "reacting_bonds": ["Nb–Cl 2.25 Å, order 1.13"], "charges_e": ["Nb +0.81"], "dipole_D": 0.11, "symmetry_number": 3}, "HF": {"spin": "singlet", "reacting_bonds": ["H–F 0.93 Å, order 0.97"], "dipole_D": 1.9, "symmetry_number": 1}, "NbCl3F2": {"spin": "singlet", "reacting_bonds": ["Nb–F 1.86 Å, order 0.97"], "charges_e": ["Nb +0.87"], "dipole_D": 0.01, "symmetry_number": 6}, "HCl": {"spin": "singlet", "reacting_bonds": ["H–Cl 1.28 Å, order 0.99"], "dipole_D": 1.26, "symmetry_number": 1}}, "reaction_enthalpy_at_298_K_kJ_mol": {"ωB97M-V": -37.5, "PW6B95-D3(BJ)": -28.1, "PBE0-D3(BJ)": -25.7, "r²SCAN-D4": -35.9, "CCSD(T)": -26.6, "range": "11.8 kJ/mol, 38% of their mean size", "signs": "agree"}, "of_which_zero_point_kJ_mol": -4.2, "reaction_entropy_at_298_K_J_mol_K": -2.1, "ωB97M-V_reaction_free_energy_at_1_bar_kJ_mol": {"100 °C": -36.8, "200 °C": -36.6, "300 °C": -36.5, "400 °C": -36.3}, "paths": [{"whole_spin": "singlet", "tries": 192, "path": "The lowest found. A lower one may exist.", "stages": [{"saddle_between": "the reactants' complex and the products' complex, by descents in DFT", "imaginary_mode_cm-1": "652i", "enthalpy_over_the_free_reactants_at_298_K_kJ_mol": {"ωB97M-V": -2.7, "PW6B95-D3(BJ)": 3.9, "PBE0-D3(BJ)": -0.2, "r²SCAN-D4": -14.7, "CCSD(T)": 4.6, "range": "19.3 kJ/mol, of values near zero", "signs": "differ"}, "of_which_zero_point_kJ_mol": -3.2, "entropy_at_298_K_J_mol_K": -138.5, "parting": ["Nb–Cl 2.60 Å, order 0.59", "H–F 1.20 Å, order 0.38"], "forming": ["Nb–F 2.09 Å, order 0.49", "H–Cl 1.51 Å, order 0.54"], "charge_on_the_first_reactants_atoms_e": 0.06, "structure_Å": "Nb 0.00 0.00 0.00; Cl -0.48 2.43 -0.81; Cl -2.12 -0.58 -0.40; Cl -0.37 0.81 2.11; Cl 0.98 -1.90 0.68; F 0.55 -0.20 -1.76; F 1.67 1.25 0.03; H 0.94 2.10 -0.40"}], "lowest_complexes_found": [{"what": "the reactants' complex", "enthalpy_over_the_free_reactants_at_298_K_kJ_mol": {"ωB97M-V": -27.6, "PW6B95-D3(BJ)": -24.2, "PBE0-D3(BJ)": -21.5, "r²SCAN-D4": -29.3, "range": "7.8 kJ/mol, 30% of their mean size", "signs": "agree"}, "entropy_at_298_K_J_mol_K": -115.8, "parting": ["Nb–Cl 2.35 Å, order 0.99", "H–F 0.94 Å, order 0.90"], "forming": ["Nb–F 2.46 Å, order 0.22", "H–Cl 2.40 Å, order 0.04"], "charge_on_the_first_reactants_atoms_e": -0.12}]}], "rates": {"°C": [100, 200, 300, 400], "log10_rate_constant_cm3_per_molecule_and_s": {"ωB97M-V": [-13.2, -13.1, -13.0, -12.9], "PW6B95-D3(BJ)": [-14.1, -13.8, -13.6, -13.4], "PBE0-D3(BJ)": [-13.5, -13.4, -13.2, -13.1], "r²SCAN-D4": [-11.6, -11.8, -11.9, -12.0], "CCSD(T)": [-14.2, -13.9, -13.6, -13.5], "range": [2.6, 2.1, 1.7, 1.5]}, "ωB97M-V_log10_chance_per_collision": [-3.9, -3.9, -3.8, -3.8], "ωB97M-V_limited_at_300_°C_by": "a saddle", "ωB97M-V_tunnelling_factor_at_the_highest_saddle": [1.2, 1.1, 1.1, 1.1]}, "run_times": ["search over shapes, conformers and spins, with the learned potential OrbMol-v2, 4 runs (2 to 6 atoms): 10 to 27 s each on 4 vCPUs (AMD EPYC, Intel Xeon).", "ωB97X-D3(BJ) relaxations and vibrations, and single points in four functionals, in PySCF, 2 runs (6 atoms): 1,174 to 1,997 s each on 8 vCPUs (AMD EPYC).", "ωB97X-D3(BJ) relaxations and vibrations, and single points in four functionals, in PySCF, 2 runs (2 atoms): 8 to 10 s each on 4 vCPUs (AMD EPYC).", "search for a reaction's path, with the learned potential OrbMol-v2, 2 runs (8 atoms): 209 to 253 s each on 16 vCPUs (AMD EPYC).", "ωB97X-D3(BJ) saddle search and vibrations, and single points in four functionals, in PySCF (8 atoms): 1,554 s on 8 vCPUs (AMD EPYC).", "ωB97X-D3(BJ) relaxation of a complex, its vibrations, and single points in four functionals, in PySCF (8 atoms): 1,875 s on 8 vCPUs (AMD EPYC).", "CCSD(T) in a triple-zeta basis, and MP2 in that and a quadruple-zeta one, in PySCF (8 atoms): 2,049 s on 16 vCPUs (AMD EPYC).", "CCSD(T) in a triple-zeta basis, and MP2 in that and a quadruple-zeta one, in PySCF, 2 runs (6 atoms): 491 to 990 s each on 8 vCPUs (AMD EPYC, Intel Xeon).", "CCSD(T) in a triple-zeta basis, and MP2 in that and a quadruple-zeta one, in PySCF, 2 runs (2 atoms): 4 s each on 4 vCPUs (AMD EPYC)."]}